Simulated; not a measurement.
{"material": "I-42d CdSnP₂(110) on R-3m KErTe₂(10-11)", "family": "junctions of semiconductors and insulators", "design": {"substrate": "KErTe2", "film": "CdSnP2", "fit": 1}, "method": "One abrupt interface between two stoichiometric slabs in vacuum, at 0 K, with the film strained to the substrate. Indices are on the axes of each space group's standard setting. Each crystal was relaxed beforehand in r²SCAN+rVV10 in VASP. The learned potential PET-MAD ranked its faces and endings, and with D3 chose the arrangement, and but for magnetic metals and some other magnets set the film's thinning and inner displacements and each slab's far face, which DFT holds as they are. r²SCAN+rVV10 in our DFT code (PAW, 480 eV, dipole correction) relaxed up to 6 Å on each side of the interface, and the same atoms of each slab alone, for up to three pairs of endings. The values are those of the pair with the highest work of separation less the cost of its two cuts, which is the potential's less what the bare slabs gain in DFT. Band edges are those of the unstrained bulk crystals in HSE06, plus any spin–orbit shift from r²SCAN in VASP, lined up by the atoms' potentials in each slab's middle, and followed to the interface along any field there.", "check_against_measurements": {"summary": "The valence offsets were compared with published measurements on 103 pairs, whatever face was measured, and the conduction offsets on 40, many of them derived from measured gaps. They were 0.91 and 0.93 eV off (root mean square). Half of the valence offsets were within 0.38 eV, but 19 missed by over 1 eV, and the worst by 3.9 eV. Sorted afterwards, those with a face that is said to be made neutral by a partly filled plane, or with a warning of a field, did no better than predicting no change, and those with a gap of over 6 eV were about 1.2 eV off. The work and the dipole are unchecked. About a fifth of the library was added after this comparison: most of its magnets, ordered alloys and semimetals, every crystal of over 24 atoms, and those with Pr, Nd or a noble gas.", "properties": {"valence offset": {"bar": "missed, with a mean error in a change of 0.92 eV, against a bar of 0.35 and 1.76 for predicting no change", "least_change_taken_as_resolved": "0.95 eV"}, "conduction offset": {"bar": "missed, with a mean error in a change of 0.70 eV, against a bar of 0.35 and 1.42 for predicting no change", "least_change_taken_as_resolved": "0.95 eV"}}}, "known_limit": "Where our DFT code holds a lanthanide's 4f shell in the core, it uses pslibrary's PAW files with an added f projector. That projector was set by agreement with VASP, so a repeat in VASP isn't wholly independent. Our DFT code often warns that a k-mesh, which is shifted off Γ, lacks the crystal's symmetry. For 107 bulk crystals with that warning, the HSE06 gaps were within 0.1 eV of VASP's. Its effect on the slabs is untested.", "warnings": ["The 4f electrons of Er are held in the core, as for a trivalent atom, by pslibrary's PAW files with an added f projector that was set by agreement with VASP.", "Nothing tests how far the two crystals would react in time, or whether this interface could be grown. Other faces, endings or oxygen contents can give very different values."], "caution": "Some of these results are doubtful; see the notes after them.", "substrate": {"formula": "KErTe2", "space_group": "R-3m", "lattice_lengths_A": [4.428, 4.428, 24.321], "face": "(10-11)", "cells_in_the_ending": 2, "outer_planes_before_relaxing": "K, Te₂ at 0.9 Å, Er₂ at 1.9 Å, Te₂ at 2.9 Å", "on_the_relaxed_bare_face": "each element's outermost atom lies at a depth of 0.0 Å for K, 0.8 Å for Te and 2.1 Å for Er", "hse06_gap_eV": 1.65, "r2scan_rvv10_gap_without_spin_orbit_coupling_eV": 1.6, "spin_orbit_coupling_included": true, "bare_ionisation_energy_eV": 4.2, "bare_electron_affinity_eV": 2.55}, "film": {"formula": "CdSnP2", "space_group": "I-42d", "lattice_lengths_A": [5.911, 5.911, 11.564], "face": "(110)", "cells_in_the_ending": 1, "outer_planes_before_relaxing": "CdSnP₂, CdSnP₂ at 2.1 Å", "on_the_relaxed_bare_face": "each element's outermost atom lies at a depth of 0.0 Å for P, 0.8 Å for Cd and 0.8 Å for Sn", "note": "The lattice lengths are the unstrained crystal's, and the bare levels the strained film's.", "hse06_gap_eV": 1.2, "r2scan_rvv10_gap_without_spin_orbit_coupling_eV": 0.82, "spin_orbit_coupling_included": true, "bare_ionisation_energy_eV": 5.59, "bare_electron_affinity_eV": 4.39}, "fit": "3 cells of CdSnP₂(110) on 4 of KErTe₂(10-11), with [1-10] along [01-1-1], in 145.4 Å² and 212 atoms; the film is strained by +2.0% and −1.7% in the plane and +0.2% along its normal", "values": {"valence_offset_eV": -0.13, "conduction_offset_eV": -0.57, "work_of_separation_J_per_m2": 0.46, "shortest_distance_across_A": 2.5, "interface_dipole_eV": 1.27, "alignment": "between types I and II, as the two valence edges are nearly level"}, "standard_errors": {}, "definitions": {"valence_offset_eV": "The film's valence edge less the substrate's.", "conduction_offset_eV": "The film's conduction edge less the substrate's.", "work_of_separation_J_per_m2": "The energy to part the interface into two relaxed slabs, with the film still strained.", "shortest_distance_across_A": "The shortest distance between an atom of the substrate and one of the film.", "interface_dipole_eV": "How far joining raises the film's levels against the substrate's, from where a common vacuum level puts them."}, "search": ["the learned potential PET-MAD, with D3's dispersion, relaxed 32 placings, and has a work of separation of 0.56 J/m² for this one", "KErTe₂(10-11) is made neutral by a partly filled outer plane, and ends, before relaxing and in 2 cells of its face, in K, Te₂ at 0.9 Å, Er₂ at 1.9 Å, Te₂ at 2.9 Å", "CdSnP₂ ends, before relaxing and in one cell of its face, in CdSnP₂, CdSnP₂ at 2.1 Å", "the potential has no spin, and was given Y in place of Er"], "other_endings": [], "bonding": "shortest distance across 2.50 Å (P–Te, the film's atom first); contacts within 1.17 times their covalent radii and 0.7 Å of both atoms' shortest: P–Te 0.7 per nm² at 2.50 Å, Sn–Te 0.7 per nm² at 2.82 Å, P–Er 2.1 per nm² at 2.85–3.17 Å, Cd–Te 1.4 per nm² at 2.93–3.00 Å, P–K 2.8 per nm² at 3.02–3.56 Å, Cd–K 1.4 per nm² at 3.25–3.40 Å, Sn–Er 0.7 per nm² at 3.27 Å, Cd–Er 0.7 per nm² at 3.43 Å, Sn–K 0.7 per nm² at 3.68 Å", "structure": {"cell_A": [[-2.214, 8.207, 0.0], [-15.5, -8.207, 0.0], [0.0, 0.0, 56.0]], "symbols": "K Te Te Er Er Te Te K K Te Te Er Er Te Te K K Te Te Er Er Te Te K K Te Te Er Er Te Te K K Te Te Er Er Te Te K K Te Te Er Er Te Te K K Te Te Er Er Te Te K K Te Te Er Er Te Te K K Te Te Er Er Te Te K K Te Te Er Er Te Te K P Cd Sn P P Cd Sn P P Cd Sn P P Cd Sn P P Cd Sn P P Cd Sn P P Cd Sn P P Cd Sn P P Cd Sn P P Cd Sn P P Cd Sn P P Cd Sn P P Cd Sn P P Cd Sn P P Cd Sn P P Cd Sn P P Cd Sn P P Cd Sn P P Cd Sn P P Cd Sn P P Cd Sn P P Cd Sn P P Cd Sn P P Cd Sn P P Cd Sn P P Cd Sn P P Cd Sn P P Cd Sn P P Cd Sn P P Cd Sn P P Cd Sn P P Cd Sn P P Cd Sn P", "substrate_atoms": 80, "positions_from_the_learned_potential_A": [[-4.46, 5.38, 7.24], [-2.22, 7.79, 8.02], [-4.41, -0.33, 7.98], [-6.66, 1.12, 9.3], [-2.19, 1.16, 9.32], [-4.44, 3.22, 10.06], [-8.84, 3.17, 10.1], [-2.17, 5.73, 10.91], [-6.69, 5.75, 10.89], [-6.64, 0.02, 12.06], [-2.22, 0.02, 12.06], [-4.43, 2.01, 12.96], [-8.86, 2.01, 12.96], [-2.21, 3.89, 13.96], [-6.64, 3.89, 13.96], [-6.64, -1.79, 14.86], [-4.43, 6.42, 14.86], [-4.43, 0.73, 15.75], [-8.86, 0.73, 15.75], [-2.21, 2.61, 16.75], [-6.64, 2.61, 16.75], [-8.86, 4.49, 17.75], [-4.43, 4.49, 17.75], [-4.43, -1.19, 18.65], [-2.21, 7.01, 18.65], [-2.21, 1.33, 19.54], [-6.64, 1.33, 19.54], [-8.87, 3.24, 20.59], [-4.39, 3.22, 20.58], [-6.61, 5.12, 21.48], [-2.2, 5.02, 21.67], [-2.14, -0.6, 22.42], [-6.79, -0.44, 22.22], [-8.96, 1.99, 23.43], [-4.52, 1.8, 23.29], [-6.67, 3.79, 24.27], [-2.24, 3.44, 24.5], [-4.36, 5.59, 25.2], [-6.35, -2.17, 24.8], [-4.26, -0.1, 26.13], [-11.11, -2.83, 7.24], [-8.86, -0.42, 8.02], [-13.27, -0.33, 7.98], [-15.52, 1.12, 9.3], [-11.04, 1.16, 9.32], [-11.08, -4.99, 10.06], [-15.49, -5.03, 10.1], [-8.82, -2.47, 10.91], [-13.33, -2.46, 10.89], [-15.49, 0.02, 12.06], [-11.08, 0.02, 12.06], [-13.29, 2.01, 12.96], [-15.5, -6.19, 12.96], [-8.86, -4.32, 13.96], [-13.29, -4.32, 13.96], [-15.5, -1.79, 14.86], [-11.07, -1.79, 14.86], [-13.29, 0.73, 15.75], [-15.5, -7.47, 15.75], [-11.07, 2.61, 16.75], [-13.29, -5.6, 16.75], [-15.5, -3.72, 17.75], [-11.07, -3.72, 17.75], [-13.29, -1.19, 18.65], [-8.86, -1.19, 18.65], [-11.07, 1.33, 19.54], [-13.29, -6.88, 19.54], [-15.5, -5.0, 20.63], [-11.09, -5.0, 20.66], [-13.3, -3.11, 21.64], [-8.89, -3.04, 21.53], [-11.14, -0.5, 22.38], [-15.42, -0.61, 22.8], [-15.44, -6.41, 23.38], [-13.15, 2.07, 23.56], [-13.35, -4.43, 24.53], [-8.64, -4.03, 24.46], [-11.05, -2.33, 25.18], [-15.74, -2.78, 25.41], [-11.14, 0.86, 26.18], [-8.46, 0.37, 48.76], [-7.85, 2.71, 48.01], [-6.81, -1.21, 47.99], [-7.38, -3.6, 48.49], [-11.61, 1.84, 46.35], [-5.21, 5.62, 46.45], [-8.62, -3.97, 46.33], [-6.07, 3.2, 46.26], [-7.2, -3.66, 44.26], [-6.39, -1.21, 44.19], [-7.49, 2.9, 44.21], [-8.32, 0.52, 44.22], [-6.07, 3.25, 42.17], [-8.57, -3.95, 42.12], [-5.26, 5.63, 42.12], [-11.6, 1.81, 42.1], [-8.28, 0.45, 40.07], [-7.47, 2.89, 40.04], [-6.37, -1.21, 40.04], [-7.18, -3.59, 39.99], [-11.61, 1.88, 37.98], [-9.68, 0.15, 37.93], [-8.58, -3.95, 37.94], [-6.06, 3.18, 37.91], [-7.17, -3.66, 35.88], [-6.36, -1.22, 35.85], [-7.47, 2.89, 35.85], [-8.29, 0.51, 35.8], [-6.07, 3.25, 33.79], [-8.57, -3.95, 33.75], [-5.26, 5.63, 33.75], [-11.6, 1.81, 33.72], [-8.24, 0.47, 31.71], [-7.4, 2.92, 31.59], [-6.31, -1.18, 31.58], [-7.16, -3.58, 31.59], [-11.64, 1.74, 29.7], [-9.55, 0.13, 29.55], [-8.63, -4.09, 29.58], [-6.13, 3.21, 29.37], [-9.71, 4.13, 27.36], [-6.89, -1.59, 27.66], [-7.49, 2.7, 27.22], [-8.4, 0.38, 27.35], [-12.89, -5.1, 48.76], [-12.28, -2.76, 48.01], [-13.45, 1.53, 47.99], [-14.02, -0.86, 48.49], [-16.04, -3.63, 46.35], [-9.64, 0.15, 46.45], [-15.26, -1.24, 46.33], [-10.5, -2.27, 46.26], [-13.84, -0.93, 44.26], [-13.03, 1.52, 44.19], [-11.92, -2.57, 44.21], [-12.75, -4.95, 44.22], [-10.5, -2.22, 42.17], [-15.22, -1.22, 42.12], [-9.69, 0.15, 42.12], [-16.03, -3.66, 42.1], [-12.71, -5.03, 40.07], [-11.9, -2.58, 40.04], [-13.01, 1.52, 40.04], [-13.82, -0.85, 39.99], [-16.04, -3.59, 37.98], [-14.11, -5.32, 37.93], [-15.22, -1.21, 37.94], [-10.49, -2.29, 37.91], [-13.81, -0.92, 35.88], [-13.0, 1.52, 35.85], [-11.9, -2.58, 35.85], [-12.72, -4.96, 35.8], [-10.5, -2.22, 33.79], [-15.22, -1.22, 33.75], [-9.69, 0.15, 33.75], [-16.03, -3.66, 33.72], [-12.7, -5.05, 31.69], [-11.89, -2.62, 31.68], [-13.05, 1.46, 31.74], [-13.81, -0.91, 31.7], [-15.95, -3.54, 29.78], [-14.21, -5.4, 29.6], [-15.25, -1.14, 29.66], [-10.45, -2.33, 29.59], [-13.92, -0.84, 27.55], [-13.62, 1.66, 28.12], [-12.14, -2.64, 27.77], [-13.07, -4.92, 27.32], [-4.03, 5.84, 48.76], [-1.21, -0.02, 48.01], [-2.38, 4.26, 47.99], [-2.95, 1.87, 48.49], [-4.96, -0.9, 46.35], [-14.07, -5.32, 46.45], [-4.19, 1.5, 46.33], [-14.93, -7.74, 46.26], [-2.77, 1.81, 44.26], [-1.96, 4.26, 44.19], [-0.84, 0.16, 44.21], [-3.89, 5.99, 44.22], [-14.93, -7.69, 42.17], [-4.15, 1.52, 42.12], [-14.12, -5.32, 42.12], [-4.96, -0.92, 42.1], [-3.85, 5.92, 40.07], [-0.83, 0.15, 40.04], [-1.94, 4.26, 40.04], [-2.75, 1.88, 39.99], [-4.97, -0.85, 37.98], [-5.25, 5.62, 37.93], [-4.15, 1.52, 37.94], [-14.92, -7.76, 37.91], [-2.74, 1.81, 35.88], [-1.93, 4.25, 35.85], [-0.83, 0.15, 35.85], [-3.86, 5.98, 35.8], [-14.93, -7.69, 33.79], [-4.15, 1.52, 33.75], [-14.12, -5.32, 33.75], [-4.96, -0.92, 33.72], [-3.9, 5.93, 31.65], [-0.9, 0.18, 31.68], [-1.99, 4.26, 31.69], [-2.84, 1.88, 31.54], [-4.99, -0.81, 29.42], [-5.32, 5.63, 29.47], [-4.11, 1.68, 29.31], [-15.01, -7.81, 29.57], [-2.46, 2.07, 27.3], [-1.81, 4.55, 27.71], [-0.39, 0.38, 27.13], [-3.73, 6.25, 27.53]], "relaxed_positions_A": [[-4.46, 5.38, 7.24], [-2.22, 7.79, 8.02], [-4.41, -0.33, 7.98], [-6.66, 1.12, 9.3], [-2.19, 1.16, 9.32], [-4.44, 3.22, 10.06], [-8.84, 3.17, 10.1], [-2.17, 5.73, 10.91], [-6.69, 5.75, 10.89], [-6.64, 0.02, 12.06], [-2.22, 0.02, 12.06], [-4.43, 2.01, 12.96], [-8.86, 2.01, 12.96], [-2.21, 3.89, 13.96], [-6.64, 3.89, 13.96], [-6.64, -1.79, 14.86], [-4.43, 6.42, 14.86], [-4.43, 0.73, 15.75], [-8.86, 0.73, 15.75], [-2.21, 2.61, 16.75], [-6.64, 2.61, 16.75], [-8.86, 4.49, 17.75], [-4.43, 4.49, 17.75], [-4.43, -1.19, 18.65], [-2.21, 7.01, 18.65], [-2.21, 1.33, 19.54], [-6.64, 1.33, 19.54], [-8.87, 3.22, 20.53], [-4.4, 3.2, 20.53], [-6.61, 5.08, 21.45], [-2.2, 4.98, 21.67], [-2.16, -0.62, 22.4], [-6.8, -0.45, 22.23], [-8.96, 1.99, 23.39], [-4.5, 1.82, 23.28], [-6.67, 3.76, 24.17], [-2.22, 3.44, 24.43], [-4.35, 5.53, 25.17], [-6.33, -2.25, 24.78], [-4.25, -0.14, 26.09], [-11.11, -2.83, 7.24], [-8.86, -0.42, 8.02], [-13.27, -0.33, 7.98], [-15.52, 1.12, 9.3], [-11.04, 1.16, 9.32], [-11.08, -4.99, 10.06], [-15.49, -5.03, 10.1], [-8.82, -2.47, 10.91], [-13.33, -2.46, 10.89], [-15.49, 0.02, 12.06], [-11.08, 0.02, 12.06], [-13.29, 2.01, 12.96], [-15.5, -6.19, 12.96], [-8.86, -4.32, 13.96], [-13.29, -4.32, 13.96], [-15.5, -1.79, 14.86], [-11.07, -1.79, 14.86], [-13.29, 0.73, 15.75], [-15.5, -7.47, 15.75], [-11.07, 2.61, 16.75], [-13.29, -5.6, 16.75], [-15.5, -3.72, 17.75], [-11.07, -3.72, 17.75], [-13.29, -1.19, 18.65], [-8.86, -1.19, 18.65], [-11.07, 1.33, 19.54], [-13.29, -6.88, 19.54], [-15.5, -5.02, 20.58], [-11.09, -5.01, 20.6], [-13.3, -3.16, 21.61], [-8.88, -3.08, 21.49], [-11.14, -0.52, 22.34], [-15.39, -0.61, 22.71], [-15.43, -6.39, 23.37], [-13.15, 2.07, 23.51], [-13.32, -4.46, 24.45], [-8.65, -4.05, 24.34], [-11.05, -2.37, 25.14], [-15.69, -2.76, 25.37], [-11.16, 0.85, 26.14], [-8.47, 0.37, 48.73], [-7.86, 2.71, 47.97], [-6.82, -1.21, 47.95], [-7.38, -3.6, 48.45], [-11.61, 1.83, 46.31], [-5.22, 5.62, 46.41], [-8.63, -3.98, 46.3], [-6.08, 3.19, 46.22], [-7.2, -3.67, 44.22], [-6.4, -1.22, 44.16], [-7.49, 2.89, 44.17], [-8.33, 0.51, 44.18], [-6.08, 3.24, 42.13], [-8.58, -3.96, 42.09], [-5.27, 5.62, 42.09], [-11.61, 1.81, 42.06], [-8.29, 0.44, 40.03], [-7.48, 2.88, 40.0], [-6.37, -1.22, 40.0], [-7.19, -3.6, 39.96], [-11.62, 1.88, 37.94], [-9.69, 0.15, 37.9], [-8.59, -3.95, 37.9], [-6.07, 3.18, 37.87], [-7.18, -3.66, 35.84], [-6.37, -1.22, 35.81], [-7.48, 2.88, 35.81], [-8.29, 0.51, 35.77], [-6.08, 3.24, 33.75], [-8.58, -3.96, 33.71], [-5.27, 5.62, 33.71], [-11.61, 1.81, 33.68], [-8.25, 0.47, 31.65], [-7.42, 2.92, 31.56], [-6.32, -1.19, 31.55], [-7.18, -3.59, 31.54], [-11.66, 1.71, 29.64], [-9.53, 0.12, 29.47], [-8.66, -4.11, 29.52], [-6.13, 3.22, 29.32], [-9.74, 4.14, 27.3], [-6.91, -1.58, 27.64], [-7.48, 2.74, 27.17], [-8.39, 0.4, 27.25], [-12.9, -5.11, 48.73], [-12.29, -2.76, 47.97], [-13.46, 1.52, 47.95], [-14.03, -0.87, 48.45], [-16.04, -3.64, 46.31], [-9.64, 0.15, 46.41], [-15.27, -1.24, 46.3], [-10.5, -2.28, 46.22], [-13.85, -0.93, 44.22], [-13.04, 1.52, 44.16], [-11.92, -2.58, 44.17], [-12.76, -4.96, 44.18], [-10.51, -2.23, 42.13], [-15.22, -1.22, 42.09], [-9.7, 0.15, 42.09], [-16.03, -3.66, 42.06], [-12.71, -5.03, 40.03], [-11.9, -2.59, 40.0], [-13.02, 1.52, 40.0], [-13.83, -0.86, 39.96], [-16.04, -3.6, 37.94], [-14.12, -5.33, 37.9], [-15.23, -1.22, 37.9], [-10.5, -2.3, 37.87], [-13.82, -0.93, 35.84], [-13.01, 1.51, 35.81], [-11.91, -2.59, 35.81], [-12.72, -4.96, 35.77], [-10.51, -2.23, 33.75], [-15.22, -1.22, 33.71], [-9.7, 0.15, 33.71], [-16.03, -3.66, 33.68], [-12.69, -5.06, 31.66], [-11.9, -2.61, 31.65], [-13.05, 1.44, 31.7], [-13.82, -0.91, 31.65], [-15.96, -3.56, 29.74], [-14.19, -5.4, 29.59], [-15.27, -1.16, 29.62], [-10.48, -2.33, 29.55], [-13.94, -0.9, 27.5], [-13.65, 1.64, 28.07], [-12.14, -2.71, 27.71], [-13.12, -4.97, 27.24], [-4.04, 5.84, 48.73], [-1.22, -0.03, 47.97], [-2.39, 4.26, 47.95], [-2.96, 1.87, 48.45], [-4.97, -0.9, 46.31], [-14.07, -5.32, 46.41], [-4.2, 1.5, 46.3], [-14.93, -7.75, 46.22], [-2.77, 1.81, 44.22], [-1.97, 4.25, 44.16], [-0.85, 0.16, 44.17], [-3.9, 5.98, 44.18], [-14.94, -7.7, 42.13], [-4.15, 1.51, 42.09], [-14.12, -5.32, 42.09], [-4.96, -0.93, 42.06], [-3.86, 5.91, 40.03], [-0.83, 0.15, 40.0], [-1.95, 4.25, 40.0], [-2.76, 1.88, 39.96], [-4.97, -0.86, 37.94], [-5.26, 5.62, 37.9], [-4.16, 1.52, 37.9], [-14.93, -7.77, 37.87], [-2.75, 1.81, 35.84], [-1.94, 4.25, 35.81], [-0.84, 0.15, 35.81], [-3.87, 5.98, 35.77], [-14.94, -7.7, 33.75], [-4.15, 1.51, 33.71], [-14.12, -5.32, 33.71], [-4.96, -0.93, 33.68], [-3.9, 5.93, 31.62], [-0.93, 0.18, 31.68], [-2.0, 4.25, 31.66], [-2.85, 1.89, 31.49], [-5.0, -0.81, 29.38], [-5.31, 5.64, 29.45], [-4.12, 1.67, 29.29], [-15.03, -7.81, 29.56], [-2.52, 2.09, 27.23], [-1.79, 4.54, 27.65], [-0.44, 0.43, 27.15], [-3.71, 6.26, 27.47]], "largest_force_eV_per_A": 0.028}, "notes_on_the_results": {"warnings": ["KErTe₂'s bare levels, and so the dipole, are those of its partly filled plane, and may be far from a real surface's. So may the line-up, where the crystals hardly bond.", "The joined cell has next to no gap in r²SCAN, so the offsets depend on how the states there are filled.", "The joined cell has rearranged, moving an atom of K in KErTe₂ by 2.3 Å, and another search could end elsewhere."]}, "run_times": ["structure search with the learned potential PET-MAD and D3 (212 atoms): 485 s on 16 vCPUs (AMD EPYC).", "r²SCAN+rVV10 potentials and edges of a bulk crystal in our DFT code, 2 runs (4 to 8 atoms): 7 to 12 s each on 16 vCPUs (AMD EPYC).", "HSE06 band edges of a bulk crystal in our DFT code (4 atoms): 27 s on 16 vCPUs (AMD EPYC).", "HSE06 band edges of a bulk crystal in our DFT code (8 atoms): 9 s on 16 vCPUs (AMD EPYC).", "r²SCAN+rVV10 relaxation of a slab in our DFT code, 3 runs (80 to 212 atoms): 166 to 1,266 s each on 16 vCPUs (AMD EPYC, Intel Xeon).", "r²SCAN+rVV10 single point of a slab in our DFT code (212 atoms): 296 s on 60 vCPUs (AMD EPYC).", "r²SCAN+rVV10 single point of a slab in our DFT code, 2 runs (80 to 132 atoms): 95 to 194 s each on 16 vCPUs (AMD EPYC)."]}